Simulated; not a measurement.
{"property": "binding of a point defect to a dislocation", "host": "Rh", "host_structure": "fcc", "dislocation": "1/2⟨110⟩ 60° dislocation", "burgers_vector": "1/2⟨110⟩, 2.67 Å long", "line": "⟨110⟩", "glide_plane": "{111}", "defect": "Hf in place of Rh", "series": ["Substitutes for Rh, and its vacancy, at the 1/2⟨110⟩ 60° dislocation in Rh, by defect", "Hf in place of Rh at the dislocations of Rh, by dislocation", "Substitutional Hf at the 1/2⟨110⟩ 60° dislocation in fcc elements, by host"], "definition": "The defect's energy in the perfect crystal less that at its best place found at the core, each over the same cell without it, so that a positive value means attraction. The defect is defined by the atoms added and removed, and may take any shape.", "cell": "A periodic cell of 630 atoms, 8.0 Å long along the line, has two straight dislocations of opposite sign. Each lies 24 Å from the nearest other, and the cell was strained to cancel its mean normal stresses across the line, which leaves shear stresses of up to 1.8 GPa. Like dislocations repeat every 41 Å on a glide plane, which makes a split or spread core narrower than a lone one. One dislocation takes the defect.", "method": "Plane-wave PAW DFT in our DFT code, at 0 K, with no vibrations or spin–orbit coupling. Every run has a cutoff of 330 eV (the middle of its fade, and below the program's default for many elements), with our DFT code's larger frozen core for Rh, and Gaussian smearing of 0.25 eV. PBEsol relaxed the structures, at its own lattice. The values in r²SCAN and RPBE are single points on those, scaled to each one's own volume. Each supercell's energy follows our DFT code's search for lower electronic states, magnetic ones included. The reference is a perfect supercell of 243 atoms with the same length along the line. Forces are under 0.02 eV/Å, with the atoms over 11 Å across the line from the defect held, on a 1×1×2 k-mesh that is shifted by a quarter step. Half-shifted meshes of 2×3×8 and 3×3×8 in the two cells, run from the same moments with no new search, change PBEsol's binding by -0.01 eV, which is added to each method's value. They also decide between places within 0.08 eV.", "search": "At the core the learned potential PET-MAD made 42 relaxations, from unlike sites and from random leaps. DFT relaxed 5 structures: the lowest of those and some sites picked for their strain or bonding. The perfect crystal was searched likewise, with 1 in DFT.", "known_errors": "This kind of calculation narrowly missed its check against measurements. r²SCAN gave 9 of 13 bindings within a factor of 1.5 (median error 18%), while H in Al, N in Fe, O in Ta and Ag in Al were 36 to 70% too weak. Differences between like cases had 13 of 16 signs right, but a median error of 53%, where 50% was allowed. That covers only the hosts Al, Fe, Ni, Cu, Ag, Ta and W. In a test with embedded-atom potentials, this cell bound a vacancy 15% more strongly in Al and 26% more strongly in Cu than a cell over twice as wide. In 5 DFT repeats, a line at least half as long again changed the binding by 0.015 eV (3%) on average. In 11 random cases, a search twice as wide and from another seed changed none by over 0.03 eV (3%). On nine bindings in Al, Cu, Mo and W, eight of them in smaller cells, r²SCAN in VASP differed by 0.012 eV (2%) on average, and by at most 0.035 eV (9%). On 27 in Al, Nb and Ta it differed by 0.029 eV (4%) on average, and most for Fe, whose moments differed too: by 0.12 eV (14%) in Ta, and by 0.23 eV in Nb, where our DFT code found no binding. In 58 tests of r²SCAN, PBEsol and RPBE on small cells, these settings gave forces within 0.5% of those at 600 eV with the default cores.", "binding_energy_eV": {"PBEsol": 0.7, "r²SCAN": 0.66, "RPBE": 0.6}, "agreement": "All find attraction. They span 0.10 eV, or 15% of their mean size.", "by_place": {"about": "PBEsol's binding at each unlike place that it relaxed, on the relaxations' mesh, plus the finer meshes' change of the best place's binding. So the other rows can be 0.1 eV off.", "columns": ["x from the core's middle (Å)", "y", "the clean site's volume (% over the crystal's)", "nearest atoms", "binding (eV)"], "rows": [[-2.7, 1.3, 7.3, "13 Rh at 2.63–3.17 Å", 0.7], [-5.1, 1.3, 7.0, "13 Rh at 2.64–3.13 Å", 0.62], [3.1, -11.9, -0.2, "12 Rh at 2.67–2.72 Å", -0.01, "between the dislocations"], [6.0, -0.8, -0.8, "12 Rh at 2.57–3.20 Å", -0.12], [-4.4, -3.1, -3.2, "12 Rh at 2.62–2.75 Å", -0.24]]}, "structures_in_PBEsol": {"about": "Of the main states. Atoms are given in Å from the guest, with z along the line, and at the core y normal to {111}. The crystal's nearest neighbours are 2.67 Å apart. A Löwdin charge depends on its basis, and suits only a comparison of the two places.", "clean_core": {"atoms_unlike_the_crystal's_by_common_neighbour_analysis_in_2.67_ang_of_line": {"hcp": 7, "other": 3}}, "at_the_core": {"ang_from_the_core's_middle": 3.0, "side": "away from the extra half-plane (stretched)", "clean_site's_Voronoi_volume_percent_over_the_crystal's": 7.3, "nearest_atoms": "13 Rh at 2.63–3.17 Å", "ang_off_its_site": 0.06, "host_atoms_that_moved_over_0.3_bonds": 0, "Lowdin_charge_e": 0.13, "moment_added_to_the_cell_muB": 0.0, "atoms": ["Hf 0.00 0.00 0.00", "Rh -0.17 -2.29 1.28", "Rh 0.04 0.01 -2.66", "Rh 0.04 0.01 2.66", "Rh -0.87 2.21 -1.24", "Rh 1.62 2.18 0.14", "Rh -0.17 -2.29 -1.46", "Rh -0.87 2.20 1.45", "Rh 2.56 0.05 -1.33", "Rh 2.56 0.05 1.37", "Rh -2.57 0.10 1.35", "Rh -2.58 0.10 -1.34", "Rh 2.02 -2.16 -0.11", "Rh -2.34 -2.15 -0.07", "Rh 1.59 2.16 -2.53", "Rh 1.59 2.16 2.80", "Rh 2.01 -2.18 2.56", "Rh -3.26 2.29 0.08"]}, "in_the_perfect_crystal": {"nearest_atoms": "12 Rh at 2.67–2.71 Å", "ang_off_its_site": 0.0, "host_atoms_that_moved_over_0.3_bonds": 0, "Lowdin_charge_e": 0.06, "moment_added_to_the_cell_muB": 0.0, "atoms": ["Hf 0.00 0.00 0.00", "Rh 0.00 0.00 2.67", "Rh 0.00 0.00 -2.67", "Rh -1.56 -2.21 0.00", "Rh 1.56 2.21 0.00", "Rh -2.35 0.00 -1.35", "Rh 2.35 0.00 1.35", "Rh 0.78 -2.21 1.35", "Rh -0.78 2.21 -1.35", "Rh 0.78 -2.21 -1.35", "Rh -0.78 2.21 1.35", "Rh 2.35 0.00 -1.35", "Rh -2.35 0.00 1.35", "Rh -1.54 -2.18 -2.67", "Rh 1.54 2.18 2.67", "Rh -1.54 -2.18 2.67", "Rh 1.54 2.18 -2.67", "Rh -3.08 2.18 0.00", "Rh 3.08 -2.18 0.00"]}}, "run_times": ["PBEsol relaxation of the host alone in the dipole's cell, with a search for lower electronic states, in our DFT code (630 atoms): 153 s on one H200.", "a search of a defect's sites and shapes, with the learned potential PET-MAD, 2 runs (243 to 630 atoms): 62 to 292 s each on 16 vCPUs (AMD EPYC, Intel Xeon).", "PBEsol relaxation of the defect in the dipole's cell, with a search for lower electronic states, in our DFT code (630 atoms): 144 s on one H100.", "PBEsol relaxation of the defect in the dipole's cell, with a search for lower electronic states, in our DFT code, 4 runs (630 atoms): 137 to 149 s each on one H200.", "PBEsol single point of the host alone in the dipole's cell, on a finer mesh, in our DFT code (630 atoms): 138 s on one H200.", "PBEsol single point of the defect in the dipole's cell, on a finer mesh, in our DFT code, 2 runs (630 atoms): 127 to 132 s each on one H200.", "r²SCAN single point of the defect in the dipole's cell, with a search for lower electronic states, in our DFT code (630 atoms): 245 s on one H200.", "r²SCAN single point of the host alone in the dipole's cell, with a search for lower electronic states, in our DFT code (630 atoms): 235 s on one H200.", "RPBE single point of the defect in the dipole's cell, with a search for lower electronic states, in our DFT code (630 atoms): 148 s on one H200.", "RPBE single point of the host alone in the dipole's cell, with a search for lower electronic states, in our DFT code (630 atoms): 135 s on one H200.", "PBEsol relaxation of the host alone in the perfect supercell, with a search for lower electronic states, in our DFT code (243 atoms): 627 s on 16 vCPUs (AMD EPYC).", "PBEsol relaxation of the defect in the perfect supercell, with a search for lower electronic states, in our DFT code (243 atoms): 1,405 s on 16 vCPUs (Intel Xeon).", "PBEsol single point of the host alone in the perfect supercell, on a finer mesh, in our DFT code (243 atoms): 26 s on one H100.", "PBEsol single point of the defect in the perfect supercell, on a finer mesh, in our DFT code (243 atoms): 24 s on one H200.", "r²SCAN single point of the defect in the perfect supercell, with a search for lower electronic states, in our DFT code (243 atoms): 941 s on 16 vCPUs (AMD EPYC).", "r²SCAN single point of the host alone in the perfect supercell, with a search for lower electronic states, in our DFT code (243 atoms): 1,103 s on 16 vCPUs (AMD EPYC).", "RPBE single point of the defect in the perfect supercell, with a search for lower electronic states, in our DFT code (243 atoms): 681 s on 16 vCPUs (AMD EPYC).", "RPBE single point of the host alone in the perfect supercell, with a search for lower electronic states, in our DFT code (243 atoms): 514 s on 16 vCPUs (AMD EPYC)."]}